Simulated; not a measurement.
{"property": "nucleation of a metal on a surface: a small cluster, flat against heaped", "metal": "Mg", "atoms": 5, "substrate": "bare rutile TiO₂(110)", "series": ["Mg clusters on bare rutile TiO₂(110), by the number of atoms", "Clusters of 5 atoms on bare rutile TiO₂(110), by the metal", "Clusters of 5 Mg atoms, by the substrate"], "slab": "The slab was cut from the bulk crystal, with 3 trilayers, of which the lowest is held. Its back has split water, which stands in for the crystal below. Its cell has 126 atoms. Binding on this face swings with the number of layers. The slab's highest filled level lies in its lower half, about 0.3 eV inside the upper half's gap.", "method": "Plane-wave PAW DFT, with a dipole correction, a 2×2 k-mesh and 0.03 eV of Gaussian smearing, from which the energies are extrapolated to none. r²SCAN+rVV10 (cutoff 570 eV) chose the structures. PBEsol (510 eV) and rev-vdW-DF2 (510 eV) relaxed those again wherever they give a value, with no wider search. All are on r²SCAN+rVV10's lattice. In the DFT code each final energy had a search for lower electronic states with collinear spins, which doesn't try every magnetic order. There is no spin–orbit, zero-point or thermal term, and no vibrations were calculated. The free atom is in each method's lowest state, which needn't be the real atom's.", "search": "The learned potentials PET-MAD-S v1.6.0 and PET-OMat-S v1.0.0 (with D3) and a third one relaxed 470 random, grown and altered starts, and any that split or came within 4.3 Å of its periodic image was dropped. r²SCAN+rVV10 at 450 eV on a 1×1 k-mesh shifted off Γ began to relax 24 of their low structures, and went on with 9, of which 4 had the full settings. A potential also chose some of the relaxations' steps, but every structure here ends on DFT's own forces (at most 0.06 eV/Å, or 0.08 in the other relaxed methods).", "definitions": "A cluster is heaped if an atom sits on top of others, or stands over 1.2 Å above one and clearly further from the slab, so an upright one counts. Any other is called flat, and can be tilted, puckered or even three-dimensional. Either may be a saddle. One under which a bond of the slab has parted counts apart, as reacted. Reactions, alloying and defects weren't searched for. But for their difference, the energies are of the lower of flat and heaped, and a positive binding is a gain.", "known_errors": "This method missed our own marks against measurements. In r²SCAN+rVV10, dimers' binding on metals had a median error of 47% (0.09 eV; always guessing the measured median gives 34%), too strong in 6 of 14, with the right sign in 10 of 11 changes over 0.1 eV. Lone atoms' binding, nearly all on metals, had a median error of 26% (0.53 eV; always guessing the measured median gives 15%), too strong in 21 of 26, with the right sign in 48 of 62 changes over 0.1 eV. Whether the flat cluster of six is the lower gave the observed wetting in 50 of 59 pairs, and wrongly said 'wets' in 9 and 'does not wet' in 0, while guessing that metals alone are wetted gets 50. No nitride, silica or passivated face was among these. A search of twice the effort from another seed, on 25 random pairs of this sort, ended over 0.1 eV lower for 8 of 129 structures and as much higher for 1 (by at most 1.2 eV, or 11% of that one's binding against free atoms). It found 6 forms that the first hadn't, and missed 3. With a denser mesh (and a metal one layer thicker) or a wider sheet, the binding per atom of 12 clusters of four against free atoms moved by at most 0.09 eV (2%). Heaped less flat moved by at most 0.11 eV (10% of its mean size), but for one case whose new search missed the lowest heap, by 2.0 eV.", "doubts": ["Some of these results are doubtful; see the notes after them."], "energies_eV": {"heaped less flat, for the whole cluster (positive if flat is lower)": {"r²SCAN+rVV10": -0.08, "PBEsol": -0.16, "rev-vdW-DF2": -0.15}, "binding per atom, against lone adatoms": {"r²SCAN+rVV10": -0.21, "PBEsol": -0.28, "rev-vdW-DF2": -0.3}, "binding of the last atom, against a lone adatom": {"r²SCAN+rVV10": -0.57, "PBEsol": -0.58, "rev-vdW-DF2": -0.67}, "energy per atom over the bulk metal": {"r²SCAN+rVV10": -0.44, "PBEsol": -0.34, "rev-vdW-DF2": -0.5}, "binding per atom, against free atoms": {"r²SCAN+rVV10": 2.26, "PBEsol": 2.06, "rev-vdW-DF2": 1.87}, "binding against two clusters, of 3 and 2 atoms": {"r²SCAN+rVV10": -1.12, "PBEsol": -1.01, "rev-vdW-DF2": -1.23}}, "agreement_on_the_sign": {"heaped less flat, for the whole cluster (positive if flat is lower)": "all 3 methods agree", "binding per atom, against lone adatoms": "all 3 methods agree"}, "reacted_over_the_lowest_intact_in_r²SCAN+rVV10_eV": 0.05, "structures_in_r²SCAN+rVV10": {"surface_cell_ang": [[10.97, 0.0], [3.31, 10.46]], "flat": {"shape": "planar", "raised_atoms": 0, "distances_between_neighbours_ang": [2.92, 2.93, 3.35, 3.38, 3.41, 3.49, 3.5], "each_atom's_nearest_in_the_slab_ang": ["O 2.05, O 2.10, O 2.12", "O 1.94, O 2.06", "O 1.98, O 1.99, O 2.03", "O 1.98, O 1.99, O 2.03", "O 1.94, O 2.06"], "heights_over_the_clean_slab's_highest_atom_but_H_ang": [0.9, 0.83, 0.83, 0.84, 0.84], "largest_move_of_a_slab_atom_but_H_ang": 0.42, "atoms'_Hirshfeld_moments_muB": [0.0, 0.0, 0.0, 0.0, 0.0], "moment_of_the_cell_muB": 3.7, "work_function_eV": 3.0, "binding_within_the_cluster_lifted_off_and_frozen_eV": 1.19, "binding_of_that_frozen_cluster_to_the_slab_eV": 10.02, "distance_to_its_periodic_image_ang": 5.3, "atoms_from_its_middle_ang": ["Mg -0.63 0.84 0.05", "Mg -0.22 -2.52 -0.02", "Mg 1.53 2.82 -0.01", "Mg -3.16 -0.61 -0.01", "Mg 2.49 -0.53 -0.01"], "nearest_slab_atoms_ang": ["O 0.96 -3.93 -0.62", "O 3.46 -2.10 -0.63", "O -0.35 2.81 -0.64", "O -2.60 1.17 -0.67", "O -5.01 -0.45 -0.73", "O 1.93 4.63 -0.75", "O -2.86 -1.15 -1.95", "O 1.95 2.38 -1.95", "O -0.42 0.57 -1.97", "O 3.40 0.32 -1.64", "O -1.32 -3.14 -1.64", "O 1.02 -1.40 -1.56", "Ti -1.66 2.28 -1.95", "Ti -4.10 0.54 -2.27", "Ti 0.74 4.09 -2.28", "Ti -0.95 -1.29 -2.35", "Ti 1.51 0.51 -2.35", "Ti -0.08 -4.91 -1.79", "Ti 4.72 -1.39 -1.79", "Ti 2.24 -3.05 -2.04", "Ti -3.18 -3.07 -2.29", "Ti 3.89 2.11 -2.29"]}, "heaped": {"shape": "three-dimensional", "raised_atoms": 1, "distances_between_neighbours_ang": [2.93, 2.93, 2.94, 2.94, 3.0, 3.0], "each_atom's_nearest_in_the_slab_ang": ["O 2.01, O 2.10, O 2.15", "O 2.01, O 2.13, O 2.14", "Ti 3.96", "O 2.01, O 2.13, O 2.14", "O 2.01, O 2.10, O 2.15"], "heights_over_the_clean_slab's_highest_atom_but_H_ang": [1.01, 1.03, 2.55, 1.03, 1.01], "largest_move_of_a_slab_atom_but_H_ang": 0.32, "atoms'_Hirshfeld_moments_muB": [0.0, 0.0, 0.0, 0.0, 0.0], "moment_of_the_cell_muB": -2.5, "work_function_eV": 3.6, "binding_within_the_cluster_lifted_off_and_frozen_eV": 1.29, "binding_of_that_frozen_cluster_to_the_slab_eV": 10.0, "distance_to_its_periodic_image_ang": 6.3, "atoms_from_its_middle_ang": ["Mg -2.41 0.77 -0.32", "Mg 0.05 2.49 -0.30", "Mg -0.04 -0.03 1.23", "Mg 2.39 -0.70 -0.30", "Mg 0.00 -2.52 -0.32"], "nearest_slab_atoms_ang": ["O -0.43 -4.25 -1.25", "O -4.19 0.88 -1.25", "O 4.18 -0.87 -1.21", "O 0.43 4.24 -1.21", "O -1.84 2.54 -1.28", "O 1.87 -2.52 -1.28", "O 0.46 1.85 -2.30", "O 1.91 -0.13 -2.30", "O -1.91 0.13 -2.30", "O -0.45 -1.86 -2.31", "Ti -0.84 3.55 -2.61", "Ti 3.14 -1.87 -2.61", "Ti 0.74 -3.61 -2.68", "Ti -3.22 1.79 -2.68"]}, "reacted": {"shape": "planar", "distances_between_neighbours_ang": [2.86, 3.02, 3.14, 3.36, 3.72, 3.84], "each_atom's_nearest_in_the_slab_ang": ["O 1.96, O 2.02, O 2.03", "O 2.01, O 2.03, O 2.06", "O 2.01, O 2.04, O 2.09", "O 2.00, O 2.02, O 2.07", "O 1.98, O 2.04, O 2.09"], "heights_over_the_clean_slab's_highest_atom_but_H_ang": [0.91, 0.9, 0.88, 0.9, 1.05], "slab_bonds_parted": {"O–Ti": 1}, "largest_move_of_a_slab_atom_but_H_ang": 0.78, "atoms'_Hirshfeld_moments_muB": [0.2, 0.2, 0.1, 0.2, 0.6], "moment_of_the_cell_muB": 7.7, "work_function_eV": 3.39, "distance_to_its_periodic_image_ang": 5.9, "atoms_from_its_middle_ang": ["Mg 0.82 1.90 -0.02", "Mg 3.07 -1.07 -0.03", "Mg 0.61 -2.83 -0.05", "Mg -1.50 -0.21 -0.03", "Mg -3.00 2.22 0.12"], "nearest_slab_atoms_ang": ["O -1.11 1.73 -0.24", "O 0.36 -4.70 -0.76", "O 4.92 -1.35 -0.75", "O 1.25 3.69 -0.85", "O -1.14 -0.39 -2.01", "O 1.20 1.37 -1.94", "O 2.71 -0.60 -1.97", "O 0.33 -2.37 -2.01", "O -3.39 2.80 -1.79", "O 2.57 -2.92 -0.78", "O -3.36 0.36 -0.75", "Ti 3.98 -2.38 -2.21", "Ti 1.63 -4.11 -2.21", "Ti 0.18 3.16 -2.37", "Ti -2.37 1.14 -2.36", "Ti -1.65 -2.34 -2.38", "Ti 0.83 -0.52 -2.40", "O -3.52 -2.11 -1.87", "Ti 3.25 1.31 -2.35"]}}, "lone_adatom": {"binding_against_the_free_atom_eV": {"r²SCAN+rVV10": 2.47, "PBEsol": 2.34, "rev-vdW-DF2": 2.17}, "in_r²SCAN+rVV10": {"each_atom's_nearest_in_the_slab_ang": ["O 1.89, O 1.89, O 1.93"], "heights_over_the_clean_slab's_highest_atom_but_H_ang": [0.8], "largest_move_of_a_slab_atom_but_H_ang": 0.47, "bader_charge_e": 1.75, "atoms'_Hirshfeld_moments_muB": [0.0], "moment_of_the_cell_muB": 0.9, "work_function_eV": 3.46}}, "free_atom's_unpaired_electrons": {"r²SCAN+rVV10": 0.0, "PBEsol": 0.0, "rev-vdW-DF2": 0.0, "HSE06+D3(BJ)": 0.0}, "bulk_metal_cohesive_energy_eV": {"r²SCAN+rVV10": 1.82, "PBEsol": 1.72, "rev-vdW-DF2": 1.37}, "clean_slab_in_r²SCAN+rVV10": {"band_edges_from_the_vacuum_on_a_2x2_mesh_through_Gamma_eV": [-7.53, -5.3]}, "other_runs": "Those of the lone adatom, the clean slab and the other references are in this pair's record of two atoms, and each smaller cluster's in its own.", "notes_on_the_results": {"doubts": ["With 5 Mg a learned potential gave a lower structure that came too near its periodic image, such as an endless chain, so a larger cell may hold a lower and longer shape.", "The program questioned the state or energy of the lone adatom in HSE06+D3(BJ) (excitonic_instability), the heaped cluster of 4 in HSE06+D3(BJ) (changed_filling, gap_may_close) and the flat cluster in rev-vdW-DF2 (unconfirmed_state)."]}, "run_times": ["relaxations with a learned potential, and not DFT, 5 runs (131 atoms): 3 to 47 s each on one shared H100.", "search for a cluster's structures on the learned potential PET-MAD-S v1.6.0 (131 atoms): 850 s on 8 vCPUs (Intel Xeon).", "search for a cluster's structures on the learned potential PET-OMat-S v1.0.0 (131 atoms): 688 s on 8 vCPUs (Intel Xeon).", "r²SCAN+rVV10 points of a first look at a cluster, in the DFT code, 7 runs (131 atoms): 13 to 23 s each on one H100.", "r²SCAN+rVV10 points of a first look at a cluster (first steps chosen on PET-MAD-S v1.6.0, corrected to them), in the DFT code, 9 runs (131 atoms): 25 to 35 s each on one H100.", "r²SCAN+rVV10 points of a first look at a cluster (first steps chosen on PET-OMat-S v1.0.0, corrected to them), in the DFT code, 8 runs (131 atoms): 22 to 42 s each on one H100.", "r²SCAN+rVV10 points that relax a cluster (first steps chosen on PET-MAD-S v1.6.0, corrected to them), in the DFT code, 4 runs (131 atoms): 31 to 99 s each on one H100.", "r²SCAN+rVV10 points that relax a cluster (first steps chosen on PET-OMat-S v1.0.0, corrected to them), in the DFT code, 3 runs (131 atoms): 24 to 49 s each on one H100.", "r²SCAN+rVV10 points that relax a cluster, in the DFT code, 2 runs (131 atoms): 34 to 57 s each on one H100.", "r²SCAN+rVV10 points that relax a cluster, with the search for lower states (first steps chosen on PET-MAD-S v1.6.0, corrected to them), in the DFT code, 2 runs (131 atoms): 56 s each on one H100.", "r²SCAN+rVV10 points that relax a cluster, with the search for lower states, in the DFT code (131 atoms): 47 s on one H100.", "r²SCAN+rVV10 points that relax a cluster, with the search for lower states (first steps chosen on PET-OMat-S v1.0.0, corrected to them), in the DFT code (131 atoms): 75 s on one H100.", "PBEsol points that relax a cluster, with the search for lower states (first steps chosen on PET-MAD-S v1.6.0, corrected to them), in the DFT code (131 atoms): 68 s on one H100.", "rev-vdW-DF2 points that relax a cluster, with the search for lower states (first steps chosen on PET-MAD-S v1.6.0, corrected to them), in the DFT code (131 atoms): 85 s on one H100.", "r²SCAN+rVV10 single points of a cluster lifted off its slab, with the search for lower states, in the DFT code, 2 runs (5 atoms): 12 to 13 s each on one H100.", "PBEsol points that relax a cluster, with the search for lower states, in the DFT code (131 atoms): 47 s on one H100.", "rev-vdW-DF2 points that relax a cluster, with the search for lower states, in the DFT code (131 atoms): 45 s on one H100."]}